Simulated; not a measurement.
{"property": "nucleation of a metal on a surface: a small cluster, flat against heaped", "metal": "Au", "atoms": 5, "substrate": "bare TiN(111), ending in Ti", "series": ["Au clusters on bare TiN(111), ending in Ti, by the number of atoms", "Clusters of 5 atoms on bare TiN(111), ending in Ti, by the metal", "Clusters of 5 Au atoms, by the substrate"], "slab": "The slab was cut from the bulk crystal, with 7 atomic layers, of which 4 are Ti. The lowest 3 are held at the bulk's places. A held layer of O covers its back. Its cell has 96 atoms. This slab's lowest state is magnetic in r²SCAN+rVV10, and more weakly so in RPBE, which wasn't checked against a measurement.", "method": "Plane-wave PAW DFT, with a dipole correction, a 3×3 k-mesh and 0.15 eV of Gaussian smearing, from which the energies are extrapolated to none. PBEsol (cutoff 510 eV) chose the structures. r²SCAN+rVV10 (570 eV) and RPBE (510 eV) relaxed those again wherever they give a value, with no wider search. All are on r²SCAN+rVV10's lattice. In the DFT code each final energy had a search for lower electronic states with collinear spins, which doesn't try every magnetic order. There is no spin–orbit, zero-point or thermal term, and no vibrations were calculated. The free atom is in each method's lowest state, which needn't be the real atom's.", "search": "The learned potentials PET-MAD-S v1.6.0 and PET-OMat-S v1.0.0 (with D3) and a third one relaxed 470 random, grown and altered starts, and any that split or came within 4.3 Å of its periodic image was dropped. PBEsol at 450 eV on a 2×2 k-mesh shifted off Γ began to relax 22 of their low structures, and went on with 5, of which 3 had the full settings. A potential also chose some of the relaxations' steps, but every structure here ends on DFT's own forces (at most 0.06 eV/Å, or 0.08 in the other relaxed methods).", "definitions": "A cluster is heaped if an atom sits on top of others, or stands over 1.2 Å above one and clearly further from the slab, so an upright one counts. Any other is called flat, and can be tilted, puckered or even three-dimensional. Either may be a saddle. One under which a bond of the slab has parted counts apart, as reacted. Reactions, alloying and defects weren't searched for. But for their difference, the energies are of the lower of flat and heaped, and a positive binding is a gain.", "known_errors": "This method missed our own marks against measurements. In r²SCAN+rVV10, dimers' binding on metals had a median error of 47% (0.09 eV; always guessing the measured median gives 34%), too strong in 6 of 14, with the right sign in 10 of 11 changes over 0.1 eV. Lone atoms' binding, nearly all on metals, had a median error of 26% (0.53 eV; always guessing the measured median gives 15%), too strong in 21 of 26, with the right sign in 48 of 62 changes over 0.1 eV. Whether the flat cluster of six is the lower gave the observed wetting in 50 of 59 pairs, and wrongly said 'wets' in 9 and 'does not wet' in 0, while guessing that metals alone are wetted gets 50. No nitride, silica or passivated face was among these. A search of twice the effort from another seed, on 25 random pairs of this sort, ended over 0.1 eV lower for 8 of 129 structures and as much higher for 1 (by at most 1.2 eV, or 11% of that one's binding against free atoms). It found 6 forms that the first hadn't, and missed 3. With a denser mesh (and a metal one layer thicker) or a wider sheet, the binding per atom of 12 clusters of four against free atoms moved by at most 0.09 eV (2%). Heaped less flat moved by at most 0.11 eV (10% of its mean size), but for one case whose new search missed the lowest heap, by 2.0 eV.", "doubts": ["Some of these results are doubtful; see the notes after them."], "energies_eV": {"heaped less flat, for the whole cluster (positive if flat is lower)": {"PBEsol": 1.23, "r²SCAN+rVV10": 1.18, "RPBE": 0.97}, "binding per atom, against lone adatoms": {"PBEsol": 0.09, "r²SCAN+rVV10": 0.11, "RPBE": -0.06}, "binding of the last atom, against a lone adatom": {"PBEsol": 0.12, "r²SCAN+rVV10": 0.1, "RPBE": -0.24}, "energy per atom over the bulk metal": {"PBEsol": -0.88, "r²SCAN+rVV10": -0.83, "RPBE": -1.07}, "binding per atom, against free atoms": {"PBEsol": 4.61, "r²SCAN+rVV10": 4.65, "RPBE": 3.53}, "binding against two clusters, of 3 and 2 atoms": {"PBEsol": 0.14, "r²SCAN+rVV10": 0.16, "RPBE": -0.17}}, "agreement_on_the_sign": {"heaped less flat, for the whole cluster (positive if flat is lower)": "all 3 methods agree", "binding per atom, against lone adatoms": "the methods disagree"}, "structures_in_PBEsol": {"surface_cell_ang": [[10.35, 0.0], [-5.17, 8.96]], "flat": {"shape": "planar", "raised_atoms": 0, "distances_between_neighbours_ang": [2.94, 2.94, 2.97, 2.97, 2.98, 3.04, 3.04], "each_atom's_nearest_in_the_slab_ang": ["Ti 2.70, Ti 2.70, Ti 2.73", "Ti 2.64, Ti 2.66, Ti 2.68", "Ti 2.66, Ti 2.68, Ti 2.68", "Ti 2.64, Ti 2.66, Ti 2.68", "Ti 2.66, Ti 2.68, Ti 2.68"], "heights_over_the_clean_slab's_highest_atom_but_H_ang": [2.08, 2.01, 2.04, 2.01, 2.04], "largest_move_of_a_slab_atom_but_H_ang": 0.03, "bader_charge_e": -3.7, "atoms'_Hirshfeld_moments_muB": [0.0, 0.0, 0.0, 0.0, 0.0], "moment_of_the_cell_muB": 0.0, "work_function_eV": 4.25, "binding_within_the_cluster_lifted_off_and_frozen_eV": 8.02, "binding_of_that_frozen_cluster_to_the_slab_eV": 15.05, "distance_to_its_periodic_image_ang": 5.2, "atoms_from_its_middle_ang": ["Au 1.08 0.00 0.04", "Au 1.02 2.94 -0.03", "Au -1.57 1.49 0.00", "Au 1.03 -2.94 -0.02", "Au -1.56 -1.49 0.00"], "nearest_slab_atoms_ang": ["Ti 1.90 1.49 -2.05", "Ti 1.90 -1.49 -2.05", "Ti -0.71 3.00 -2.04", "Ti -0.71 -3.00 -2.04", "Ti -0.70 0.00 -2.03", "Ti 1.89 -4.50 -2.02", "Ti 1.89 4.50 -2.02", "Ti -3.31 1.50 -2.04", "Ti -3.31 -1.50 -2.04"]}, "heaped": {"shape": "three-dimensional", "raised_atoms": 1, "distances_between_neighbours_ang": [2.76, 2.76, 2.77, 2.77, 3.01, 3.01, 3.2, 3.2], "each_atom's_nearest_in_the_slab_ang": ["Ti 2.61, Ti 2.69, Ti 2.72", "Ti 2.62, Ti 2.68, Ti 2.72", "Ti 2.62, Ti 2.68, Ti 2.72", "Ti 2.61, Ti 2.69, Ti 2.72", "Ti 4.04"], "heights_over_the_clean_slab's_highest_atom_but_H_ang": [2.03, 2.04, 2.04, 2.03, 3.71], "largest_move_of_a_slab_atom_but_H_ang": 0.05, "bader_charge_e": -3.21, "atoms'_Hirshfeld_moments_muB": [0.0, 0.0, 0.0, 0.0, 0.0], "moment_of_the_cell_muB": 2.6, "work_function_eV": 4.62, "binding_within_the_cluster_lifted_off_and_frozen_eV": 7.95, "binding_of_that_frozen_cluster_to_the_slab_eV": 13.88, "distance_to_its_periodic_image_ang": 6.3, "atoms_from_its_middle_ang": ["Au 0.50 -2.14 -0.34", "Au 2.11 0.64 -0.33", "Au -0.50 2.14 -0.33", "Au -2.10 -0.63 -0.34", "Au 0.00 -0.01 1.34"], "nearest_slab_atoms_ang": ["Ti 1.31 -0.76 -2.40", "Ti -1.31 0.76 -2.40", "Ti -1.29 3.71 -2.36", "Ti 3.86 0.74 -2.36", "Ti -3.88 -0.76 -2.36", "Ti 1.29 -3.74 -2.36", "Ti 1.29 2.23 -2.37", "Ti -1.30 -2.26 -2.37", "N -0.43 2.25 -3.50", "N 2.16 0.75 -3.50"]}}, "lone_adatom": {"binding_against_the_free_atom_eV": {"PBEsol": 4.52, "r²SCAN+rVV10": 4.54, "RPBE": 3.59}, "in_PBEsol": {"each_atom's_nearest_in_the_slab_ang": ["Ti 2.64, Ti 2.64, Ti 2.64"], "heights_over_the_clean_slab's_highest_atom_but_H_ang": [1.99], "largest_move_of_a_slab_atom_but_H_ang": 0.02, "bader_charge_e": -0.86, "atoms'_Hirshfeld_moments_muB": [0.1], "moment_of_the_cell_muB": 5.7, "work_function_eV": 4.45}}, "free_atom's_unpaired_electrons": {"PBEsol": 1.0, "r²SCAN+rVV10": 1.0, "RPBE": 1.0}, "bulk_metal_cohesive_energy_eV": {"PBEsol": 3.73, "r²SCAN+rVV10": 3.82, "RPBE": 2.46}, "clean_slab_in_PBEsol": {"work_function_eV": 4.6}, "other_runs": "Those of the lone adatom, the clean slab and the other references are in this pair's record of two atoms, and each smaller cluster's in its own.", "notes_on_the_results": {"doubts": ["Under the flat cluster, the slab's own moment changed by -7 μB in PBEsol.", "The program questioned the state or energy of the lone adatom in PBEsol (unconfirmed_state), the lone adatom in RPBE (unconfirmed_state), the heaped cluster of 4 in r²SCAN+rVV10 (unconfirmed_state), the heaped cluster of 4 in RPBE (unconfirmed_state) and the heaped cluster in RPBE (unconfirmed_state).", "The clean slab is magnetic in PBEsol, r²SCAN+rVV10 and RPBE, which may be an artefact, and the energies there include whatever of that magnetism the metal quenches."]}, "run_times": ["relaxations with a learned potential, and not DFT, 5 runs (101 atoms): 1 to 14 s each on one shared H100.", "search for a cluster's structures on the learned potential PET-MAD-S v1.6.0 (101 atoms): 435 s on 8 vCPUs (AMD EPYC).", "search for a cluster's structures on the learned potential PET-OMat-S v1.0.0 (101 atoms): 411 s on 8 vCPUs (AMD EPYC).", "PBEsol points of a first look at a cluster, in the DFT code, 7 runs (101 atoms): 140 to 228 s each on 16 vCPUs (AMD EPYC).", "PBEsol points of a first look at a cluster (first steps chosen on PET-MAD-S v1.6.0, corrected to them), in the DFT code, 7 runs (101 atoms): 127 to 230 s each on 16 vCPUs (AMD EPYC).", "PBEsol points of a first look at a cluster (first steps chosen on PET-OMat-S v1.0.0, corrected to them), in the DFT code, 8 runs (101 atoms): 144 to 219 s each on 16 vCPUs (AMD EPYC).", "PBEsol points that relax a cluster (first steps chosen on PET-MAD-S v1.6.0, corrected to them), in the DFT code (101 atoms): 61 s on 16 vCPUs (AMD EPYC).", "PBEsol points that relax a cluster, with the search for lower states (first steps chosen on PET-MAD-S v1.6.0, corrected to them), in the DFT code, 3 runs (101 atoms): 360 to 604 s each on 32 vCPUs (AMD EPYC, Intel Xeon).", "r²SCAN+rVV10 points that relax a cluster, with the search for lower states (first steps chosen on PET-MAD-S v1.6.0, corrected to them), in the DFT code, 2 runs (101 atoms): 912 to 1,163 s each on 32 vCPUs (AMD EPYC).", "RPBE points that relax a cluster, with the search for lower states (first steps chosen on PET-MAD-S v1.6.0, corrected to them), in the DFT code, 2 runs (101 atoms): 929 to 1,067 s each on 32 vCPUs (AMD EPYC, Intel Xeon).", "PBEsol single points of a cluster lifted off its slab, with the search for lower states, in the DFT code, 2 runs (5 atoms): 38 to 54 s each on 8 vCPUs (AMD EPYC)."]}